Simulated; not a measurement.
{"what": "One Ar atom of 35 eV hits Si(100)-(2×1), with one Br on each dimer atom, along the normal, as an ion from a plasma would", "aimed_at": "a point 0.1 Å from the highest atom, which is Br", "series": "Other records change one of the energy, the projectile, the angle, the aim and the surface.", "method": "Born–Oppenheimer dynamics on r²SCAN forces from plane-wave PAW DFT in VASP, at a cutoff of 400 eV, with the PAW files Si_GW, H_GW, Br_GW and Ar_GW, the Γ point, Gaussian smearing of 0.08 eV and no dipole correction. Our script moved the atoms by velocity Verlet, with a varying time step. The slab was relaxed in r²SCAN, to forces of 0.04 eV/Å, and starts at rest, with no thermal or zero-point motion. The Ar arrives as a neutral atom with 35 eV far from the surface, and stands for an ion that has been neutralised on its way in. The atoms at the slab's back are on weak springs, with friction and a mass of at least 16 daltons, so that they take up the shock as a deep solid would. Atoms over 6.1 Å to the side of the first contact have a weaker friction, which takes up what would have spread sideways, unless the projectile has touched them or they're off their sites. Spin-polarised states are tried as atoms come loose. They're also tried every 70 steps while a bond is broken. If a trial's state is lower, and the atom or group that gains the moment is loose, that gets the difference back as motion, having been pulled back by too high a state. Otherwise the difference is lost. Whatever comes clear of the slab is taken out of the cell, and its energy is corrected for the rest of its way by calculating it and the slab apart. The run ends 60 fs after the last atom had 1 eV or was on its way out, or at a limit of time or steps. It goes on for up to 510 fs after the hardest collision while a halogen, or a projectile heavier than He, is driven in and most of the energy is potential, since it may then rebound. If a bond has changed, an atom other than H is over 2 Å from its place, or the slab has gained or lost an atom, it's then relaxed with its back held, which is a sudden quench.", "surface": "The slab was cut from the bulk crystal, with 7 atomic layers and an H-capped back. The lowest 2 layers and their H are held. For this impact it was repeated sideways, to 2 times the area and thickened by 2.7 Å of its crystal. The cell is Si₁₄₄Br₁₆H₃₂, over 236 Å², and 13.7 Å thick. Here only 64 atoms count as its back, and the rest are free.", "known_errors": "This is one trajectory, and no yield or mean. The first collision changes smoothly with the aim and the energy, but what leaves and what damage stays can change wholly with a shift of a few tenths of an Å, as a real surface's vibrations would bring. The surface is undamaged, where one under a plasma is soon disordered. The electrons stay in their ground state, so an ion's neutralisation energy and any heating of the electrons are left out. The usual cells' sizes and frictions were tested with the learned potential NEP89 and a ZBL repulsion, on 780 impacts of Ar at 25 to 75 eV on 13 surfaces, against cells of about 800 to 1,500 atoms, which for the amorphous ones were wider but no deeper. The projectile's fate was the same in 97%, and the energy that it kept differed by a mean 0.4% of the impact's. Where either cell lost an atom off its top, both lost as many in about 70%. The counts of broken bonds differed by 28% of their mean. This sort of impact hasn't been checked against measurements.", "depths": "Depths count down from the host's top, which is the highest atom of its own elements in the slab at rest, outside any loose molecule, and are negative above that. Bonds are judged by distance.", "first_atoms_near_the_line_of_flight_in_r²SCAN": [{"atom": "Br", "depth_Å": -2.1, "off_the_line_by_Å": 0.1, "bonded_to": "1 Si", "its_shortest_bond_Å": 2.22, "Bader_charge_e": -0.65}, {"atom": "Si", "depth_Å": 0.01, "off_the_line_by_Å": 0.7, "bonded_to": "3 Si and 1 Br", "its_shortest_bond_Å": 2.22, "Bader_charge_e": 0.57}, {"atom": "Si", "depth_Å": 1.21, "off_the_line_by_Å": 1.83, "bonded_to": "4 Si", "its_shortest_bond_Å": 2.35}, {"atom": "Si", "depth_Å": 3.84, "off_the_line_by_Å": 1.94, "bonded_to": "4 Si", "its_shortest_bond_Å": 2.37}], "outcome_in_r²SCAN": "The Ar is reflected, and keeps 6.12 eV (17.5% of its energy). Nothing else leaves within 698 fs. Once relaxed, atoms of the slab that have moved by over 1 Å: 1 Si and 1 Br (the deepest began level with the host's top). The furthest move is 2.21 Å. Bonds between its remaining atoms that are broken: 1 Si–Si and 1 Si–Br. New ones: 1 Si–Si and 1 Si–Br (2.23 to 2.41 Å).", "the_trajectory_in_r²SCAN": {"fs": 698, "steps": 261, "the_projectile's_greatest_depth_Å": -3.36, "its_closest_approaches_Å": {"Br": 1.46}, "what_came_clear": [{"what": "Ar", "through": "the top", "clear_after_fs": 56, "kinetic_energy_far_away_eV": 6.12, "degrees_from_the_normal": 14, "turned_by_degrees": 166, "cost_of_the_rest_of_its_way_when_taken_out_eV": 0.02}], "greatest_kinetic_energy_of_one_of_the_slab's_atoms_eV": {"Si": {"in_the_trajectory": 11.31, "from_a_head-on_collision_of_two_free_atoms": 33.94}, "Br": {"in_the_trajectory": 22.33, "from_a_head-on_collision_of_two_free_atoms": 31.11}}, "where_the_energy_is_at_the_end_eV": {"the_motion_of_all_that_left": 6.12, "the_motion_of_all_that_stayed": 7.57, "potential_energy": 10.45, "taken_up_by_friction": 11.22, "lost_by_the_total's_error": -0.36}, "some_steps": {"columns": ["fs", "the projectile's depth, Å", "its kinetic energy, eV", "its nearest atom, Å", "the slab's kinetic energy, eV", "the potential energy, eV"], "rows": [[1.0, -5.97, 35.01, "Br 3.88", 0.0, -0.01], [6.0, -5.32, 34.98, "Br 3.23", 0.0, 0.03], [11.0, -4.67, 34.33, "Br 2.58", 0.0, 0.69], [16.2, -4.03, 29.35, "Br 1.95", 0.11, 5.55], [23.7, -3.39, 1.8, "Br 1.46", 8.94, 24.53], [26.3, -3.37, 0.49, "Br 1.59", 17.36, 17.21], [39.0, -3.92, 6.07, "Br 3.04", 24.34, 4.79], [51.3, -4.57, 6.15, "Br 4.19", 23.75, 5.3], [93.2, null, null, null, 14.95, 14.11], [680.1, null, null, null, 7.88, 10.51]]}}, "the_hardest_collision": {"about": "The step with the greatest force on the projectile, before anything had left. Its potential energy counts from the slab at rest and the projectile far away, and is a single point in each method on r²SCAN's structures. ", "fs": 23.7, "depth_Å": -3.39, "nearest_atom": "Br", "distance_Å": 1.46, "r²SCAN_force_eV_per_Å": 77.1, "the_projectile's_kinetic_energy_eV": 1.8, "potential_energy_eV": {"r²SCAN": 24.53, "r²SCAN+rVV10": 24.41, "PBEsol": 23.51, "RPBE": 24.63}, "the_methods'_spread": "1.12 eV, which is 3% of the impact's energy", "potential_energy_in_tests_eV": {"r²SCAN with more k-points": 24.52}}, "afterwards": {"about": "The slab was relaxed in r²SCAN to forces of 0.02 eV/Å, which can leave a few tenths of an eV of strain. The lasting energy is that of this slab, and of each atom or group that was taken out, relaxed and at rest, over the untouched slab's and the free projectile's. The other methods' are single points on r²SCAN's structures. One k-point couples the damage to its periodic images, so each method's value includes +0.20 eV, by which a shifted 2×2 mesh changes r²SCAN's on the same structures.", "lasting_energy_eV (negative is downhill)": {"r²SCAN": 1.66, "r²SCAN+rVV10": 1.6, "PBEsol": 1.35, "RPBE": 1.81}, "methods_on_its_sign": "they agree", "starting_places_with_no_like_atom_within_1_Å": "1 Si and 1 Br", "the_furthest_moves_of_over_1_Å": ["Br from -0.09 -0.04 2.10 to -2.18 0.11 1.38", "Si from 0.42 -0.55 -0.01 to 0.33 -1.03 -0.94"]}, "starting_structure": {"about": "36 atoms at and beneath the first contact, relaxed in r²SCAN. All places are in Cartesian Å, with x and y from the aim, and z from the host's top. The line of flight crosses x = y = 0 at z = 2.09.", "cell": [[10.872, 10.872, 0.0], [-10.872, 10.872, 0.0], [0.0, 0.0, 27.7]], "r²SCAN_gap_on_these_k-points_eV": 1.2, "atoms": ["Br -0.09 -0.04 2.10", "Br 2.63 2.67 2.10", "Br 2.65 -2.77 2.10", "Br -2.79 2.66 2.10", "Br -2.80 -2.76 2.10", "Br 5.37 -0.06 2.10", "Br -0.07 5.38 2.10", "Br -0.07 -5.49 2.10", "Br -5.51 -0.06 2.10", "Si 0.42 -0.55 -0.01", "Si 2.13 -2.26 0.00", "Si 3.14 2.17 -0.01", "Si -2.29 -3.27 -0.01", "Si -3.30 3.18 0.00", "Si 4.85 0.46 0.00", "Si -0.58 -4.98 0.00", "Si -0.58 5.89 0.00", "Si 3.93 -1.34 -1.20", "Si 1.21 -4.06 -1.20", "Si -1.51 4.10 -1.20", "Si -4.22 1.38 -1.20", "Si 1.35 1.24 -1.21", "Si -1.37 -1.47 -1.21", "Si 4.06 3.96 -1.21", "Si -4.09 -4.19 -1.21", "Si -0.08 2.67 -2.45", "Si -2.80 -0.04 -2.45", "Si 2.64 -0.05 -2.69", "Si -0.08 -2.77 -2.69", "Si -1.44 1.31 -3.84", "Si 1.28 4.03 -3.84", "Si -4.16 -1.41 -3.84", "Si 4.00 1.31 -4.02", "Si -1.44 -4.13 -4.02", "Si 1.28 -1.41 -4.02", "Si -0.10 -0.02 -5.29"]}, "run_times": ["r²SCAN relaxation in VASP (192 atoms): 1,240 s on 32 vCPUs (AMD EPYC).", "single points of a free atom or molecule in VASP, in several spin states (r²SCAN) (1 atoms): 32 s on 16 vCPUs (AMD EPYC).", "a leg of a r²SCAN trajectory in VASP, 5 runs (193 atoms): 4,194 to 7,438 s each on 32 vCPUs (AMD EPYC, Intel Xeon).", "single points in VASP (r²SCAN, r²SCAN+rVV10, PBEsol, RPBE), 3 runs (192 to 193 atoms): 401 to 877 s each on 32 vCPUs (AMD EPYC, Intel Xeon).", "single points of a free atom or molecule in VASP, in several spin states (r²SCAN, r²SCAN+rVV10, PBEsol, RPBE) (1 atoms): 54 s on 16 vCPUs (AMD EPYC).", "r²SCAN relaxation in VASP, after an impact (192 atoms): 4,789 s on 32 vCPUs (Intel Xeon).", "single point in VASP (r²SCAN), 3 runs (192 to 193 atoms): 383 to 802 s each on 32 vCPUs (AMD EPYC, Intel Xeon).", "r²SCAN single point in VASP, with Bader's charges by critic2 (192 atoms): 284 s on 32 vCPUs (AMD EPYC)."]}